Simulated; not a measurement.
{"series": "Diffusion of Cl along the Σ11 (332)[1-10] symmetric tilt boundary of metals", "what_changes": "the host", "about": "These values are gathered from the members' own records, and the series may have further members that aren't given here. A pair of members is compared in the methods that have both. The methods disagree on it if two put it in opposite orders, each by more than any stated margin, and it's otherwise too close to tell if one is within that margin. Signs are counted likewise. A percentage is null where the mean size is within the margin. Agreement between methods doesn't show that they're right.", "quantities": [{"quantity": "activation energy in the easiest direction, in eV", "methods_and_checks": ["r²SCAN forms and saddles in the DFT code, from a learned potential's search, with the other methods as single points on those structures, scaled to their own lattices. They're at 0 K, with one defect in a small periodic cell. Each activation energy counts from the lowest state in its own cell, so a boundary that binds the mover can have a higher one than the crystal and still carry more. H, B, C, N and O were made to travel only as interstitials. This sort missed its lab check, of activation energies in metals. Differences between guests in one metal were off by 0.41 eV, or 148% of their measured size. Differences between metals' self-diffusion were off by 0.50 eV, or 54% of their measured size. Most guests' measurements are of the triple product, which includes segregation, and were compared with the route's top over the guest in the perfect crystal. The median of three of our higher-energy boundaries stood for a polycrystal. Each was taken in its easiest direction, though a real polycrystal needs the harder ones too."], "members": [{"member": "Cu (fcc)", "r²SCAN": 0.87, "PBEsol": 0.92, "RPBE": 0.74}, {"member": "W (bcc)", "r²SCAN": 1.2, "PBEsol": 1.1, "RPBE": 1.13}], "agreement": {"margin": 0.05, "all methods": {"on_each_member's_sign": {"agree": 2, "disagree": 0}, "on_each_pair's_order": {"agree": 1, "disagree": 0}}, "PBEsol against r²SCAN": {"on_each_member's_sign": {"agree": 2, "disagree": 0}, "on_each_pair's_order": {"agree": 1, "disagree": 0}, "mean_difference": -0.025, "mean_absolute_difference_as_percent_of_the_mean_size": 7.2, "mean_absolute_difference_in_changes_between_members_as_percent_of_their_mean_size": 45.5}, "RPBE against r²SCAN": {"on_each_member's_sign": {"agree": 2, "disagree": 0}, "on_each_pair's_order": {"agree": 1, "disagree": 0}, "mean_difference": -0.1, "mean_absolute_difference_as_percent_of_the_mean_size": 9.7, "mean_absolute_difference_in_changes_between_members_as_percent_of_their_mean_size": 18.2}}}, {"quantity": "segregation energy of the lowest state, in eV (negative where it's bound)", "methods_and_checks": ["r²SCAN forms and saddles in the DFT code, from a learned potential's search, with the other methods as single points on those structures, scaled to their own lattices. They're at 0 K, with one defect in a small periodic cell. Each activation energy counts from the lowest state in its own cell, so a boundary that binds the mover can have a higher one than the crystal and still carry more. H, B, C, N and O were made to travel only as interstitials. This sort missed its lab check, of activation energies in metals. Differences between guests in one metal were off by 0.41 eV, or 148% of their measured size. Differences between metals' self-diffusion were off by 0.50 eV, or 54% of their measured size. Most guests' measurements are of the triple product, which includes segregation, and were compared with the route's top over the guest in the perfect crystal. The median of three of our higher-energy boundaries stood for a polycrystal. Each was taken in its easiest direction, though a real polycrystal needs the harder ones too."], "members": [{"member": "Cu (fcc)", "r²SCAN": -0.96, "PBEsol": -0.84, "RPBE": -0.82}, {"member": "W (bcc)", "r²SCAN": -2.31, "PBEsol": -1.96, "RPBE": -1.94}], "agreement": {"margin": 0.05, "all methods": {"on_each_member's_sign": {"agree": 2, "disagree": 0}, "on_each_pair's_order": {"agree": 1, "disagree": 0}}, "PBEsol against r²SCAN": {"on_each_member's_sign": {"agree": 2, "disagree": 0}, "on_each_pair's_order": {"agree": 1, "disagree": 0}, "mean_difference": 0.235, "mean_absolute_difference_as_percent_of_the_mean_size": 14.4, "mean_absolute_difference_in_changes_between_members_as_percent_of_their_mean_size": 17.0}, "RPBE against r²SCAN": {"on_each_member's_sign": {"agree": 2, "disagree": 0}, "on_each_pair's_order": {"agree": 1, "disagree": 0}, "mean_difference": 0.255, "mean_absolute_difference_as_percent_of_the_mean_size": 15.6, "mean_absolute_difference_in_changes_between_members_as_percent_of_their_mean_size": 17.0}}}, {"quantity": "activation energy in the easiest direction less the perfect crystal's, in eV", "methods_and_checks": ["r²SCAN forms and saddles in the DFT code, from a learned potential's search, with the other methods as single points on those structures, scaled to their own lattices. They're at 0 K, with one defect in a small periodic cell. Each activation energy counts from the lowest state in its own cell, so a boundary that binds the mover can have a higher one than the crystal and still carry more. H, B, C, N and O were made to travel only as interstitials. This sort missed its lab check, of activation energies in metals. Differences between guests in one metal were off by 0.41 eV, or 148% of their measured size. Differences between metals' self-diffusion were off by 0.50 eV, or 54% of their measured size. Most guests' measurements are of the triple product, which includes segregation, and were compared with the route's top over the guest in the perfect crystal. The median of three of our higher-energy boundaries stood for a polycrystal. Each was taken in its easiest direction, though a real polycrystal needs the harder ones too."], "members": [{"member": "Cu (fcc)", "r²SCAN": -0.57, "PBEsol": -0.67, "RPBE": -0.51}, {"member": "W (bcc)", "r²SCAN": -2.78, "PBEsol": -2.92, "RPBE": -2.75}], "agreement": {"margin": 0.05, "all methods": {"on_each_member's_sign": {"agree": 2, "disagree": 0}, "on_each_pair's_order": {"agree": 1, "disagree": 0}}, "PBEsol against r²SCAN": {"on_each_member's_sign": {"agree": 2, "disagree": 0}, "on_each_pair's_order": {"agree": 1, "disagree": 0}, "mean_difference": -0.12, "mean_absolute_difference_as_percent_of_the_mean_size": 7.2, "mean_absolute_difference_in_changes_between_members_as_percent_of_their_mean_size": 1.8}, "RPBE against r²SCAN": {"on_each_member's_sign": {"agree": 2, "disagree": 0}, "on_each_pair's_order": {"agree": 1, "disagree": 0}, "mean_difference": 0.045, "mean_absolute_difference_as_percent_of_the_mean_size": 2.7, "mean_absolute_difference_in_changes_between_members_as_percent_of_their_mean_size": 1.4}}}, {"quantity": "activation energy of that mover's dilute flux in the easiest direction less the perfect crystal's, in eV (with the segregation energy counted)", "methods_and_checks": ["r²SCAN forms and saddles in the DFT code, from a learned potential's search, with the other methods as single points on those structures, scaled to their own lattices. They're at 0 K, with one defect in a small periodic cell. Each activation energy counts from the lowest state in its own cell, so a boundary that binds the mover can have a higher one than the crystal and still carry more. H, B, C, N and O were made to travel only as interstitials. This sort missed its lab check, of activation energies in metals. Differences between guests in one metal were off by 0.41 eV, or 148% of their measured size. Differences between metals' self-diffusion were off by 0.50 eV, or 54% of their measured size. Most guests' measurements are of the triple product, which includes segregation, and were compared with the route's top over the guest in the perfect crystal. The median of three of our higher-energy boundaries stood for a polycrystal. Each was taken in its easiest direction, though a real polycrystal needs the harder ones too."], "members": [{"member": "Cu (fcc)", "r²SCAN": -1.53, "PBEsol": -1.52, "RPBE": -1.33}, {"member": "W (bcc)", "r²SCAN": -5.08, "PBEsol": -4.89, "RPBE": -4.68}], "agreement": {"margin": 0.05, "all methods": {"on_each_member's_sign": {"agree": 2, "disagree": 0}, "on_each_pair's_order": {"agree": 1, "disagree": 0}}, "PBEsol against r²SCAN": {"on_each_member's_sign": {"agree": 2, "disagree": 0}, "on_each_pair's_order": {"agree": 1, "disagree": 0}, "mean_difference": 0.1, "mean_absolute_difference_as_percent_of_the_mean_size": 3.0, "mean_absolute_difference_in_changes_between_members_as_percent_of_their_mean_size": 5.1}, "RPBE against r²SCAN": {"on_each_member's_sign": {"agree": 2, "disagree": 0}, "on_each_pair's_order": {"agree": 1, "disagree": 0}, "mean_difference": 0.3, "mean_absolute_difference_as_percent_of_the_mean_size": 9.1, "mean_absolute_difference_in_changes_between_members_as_percent_of_their_mean_size": 5.6}}}]}